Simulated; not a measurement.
{"formula": "Sc4Pd2Ga5", "space_group": "P2/m", "property": "plasma frequency and Fermi velocity", "method": {"name": "r²SCAN", "program": "The DFT code and BoltzTraP2 26.3.1", "known_error": "In our tests on 28 metals, its plasma frequencies missed the measured ones by 13% in the median and were mostly too high, most of all in the magnets Fe and FeSn, at 1.7 and 2.6 times the measured."}, "notes": ["BoltzTraP2 interpolated the bands from 2101 irreducible k-points. The sums over the Fermi surface are at 300 K, without spin–orbit coupling. The plasma frequency is Drude's, unscreened. All electrons are taken to have one mean free path λ, which isn't calculated. Correlations that make electrons heavier are left out."], "values": {"plasma_frequency_eV": 3.86, "rms_fermi_velocity_1e5_m_per_s": 4.53, "resistivity_times_mean_free_path_1e-16_ohm_m2": 16.0, "lowest_plasma_frequency_eV": 2.77, "highest_plasma_frequency_eV": 4.92, "resistivity_times_mean_free_path_along_best_axis_1e-16_ohm_m2": 10.5, "resistivity_times_mean_free_path_along_worst_axis_1e-16_ohm_m2": 25.9}, "structure": {"cell": {"a": 6.906, "b": 3.212, "c": 9.015, "beta": 94.51}, "sites": [["Sc", "2m", 0.243, 0, 0.5574], ["Sc", "2m", 0.3289, 0, 0.1198], ["Pd", "2n", 0.4301, 0.5, 0.3553], ["Ga", "1b", 0, 0.5, 0], ["Ga", "2n", 0.0521, 0.5, 0.3015], ["Ga", "2n", 0.3094, 0.5, 0.8414]], "relaxed_in": "r²SCAN", "starting_structure": "a guess, made by putting other elements into a known structure and scaling its cell"}, "ground_state": {"method": "r²SCAN", "program": "dft", "energy_above_hull_meV_per_atom": 121, "magnetic_order": "none"}, "notes_on_the_results": {"notes": ["The plasma frequency is 4.92 eV along b, 3.57 at 7° from c and 2.77 at 7° from the normal to the bc plane, with a root mean square of 3.86. On their own k-mesh, these sums have 0.50 states per eV and atom at the Fermi level.", "The resistivity times λ is 10.5 × 10⁻¹⁶ Ω m² along b, 18.4 at 8° from c and 25.9 at 8° from the normal to the bc plane, with a harmonic mean of 16.0."]}, "run_times": {"this_property": ["r²SCAN single point with band energies, 8 runs (11 atoms, 240 k-points): from 9 s (bands at 105 k-points) to 33 s (bands at 1,050 k-points) on 16 vCPUs (AMD EPYC), summing to 2.8 min.", "BoltzTraP2, band interpolation and Boltzmann transport, 4 runs (11 atoms, 8 bands): from 4 s (105 irreducible k-points) to 36 s (2,101 irreducible k-points) on 4 vCPUs (AMD EPYC), summing to 56 s.", "Together these used 48 vCPU-minutes."]}}